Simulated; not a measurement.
{"material": "Fm-3m ZrO₂(111) on P-3m1 SrMg₂N₂(0001)", "family": "junctions of semiconductors and insulators", "design": {"substrate": "SrMg2N2", "film": "ZrO2 Fm-3m", "fit": 1}, "method": "One abrupt interface between two stoichiometric slabs in vacuum, at 0 K, with the film strained to the substrate. Indices are on the axes of each space group's standard setting. Each crystal was relaxed beforehand in r²SCAN+rVV10 in VASP. The learned potential PET-MAD ranked its faces and endings, and with D3 chose the arrangement, and but for magnetic metals and some other magnets set the film's thinning and inner displacements and each slab's far face, which DFT holds as they are. r²SCAN+rVV10 in our DFT code (PAW, 480 eV, dipole correction) relaxed up to 6 Å on each side of the interface, and the same atoms of each slab alone, for up to three pairs of endings. The values are those of the pair with the highest work of separation less the cost of its two cuts, which is the potential's less what the bare slabs gain in DFT. Band edges are those of the unstrained bulk crystals in HSE06, plus any spin–orbit shift from r²SCAN in VASP, lined up by the atoms' potentials in each slab's middle, and followed to the interface along any field there.", "check_against_measurements": {"summary": "The valence offsets were compared with published measurements on 103 pairs, whatever face was measured, and the conduction offsets on 40, many of them derived from measured gaps. They were 0.91 and 0.93 eV off (root mean square). Half of the valence offsets were within 0.38 eV, but 19 missed by over 1 eV, and the worst by 3.9 eV. Sorted afterwards, those with a face that is said to be made neutral by a partly filled plane, or with a warning of a field, did no better than predicting no change, and those with a gap of over 6 eV were about 1.2 eV off. The work and the dipole are unchecked. About a fifth of the library was added after this comparison: most of its magnets, ordered alloys and semimetals, every crystal of over 24 atoms, and those with Pr, Nd or a noble gas.", "properties": {"valence offset": {"bar": "missed, with a mean error in a change of 0.92 eV, against a bar of 0.35 and 1.76 for predicting no change", "least_change_taken_as_resolved": "0.95 eV"}, "conduction offset": {"bar": "missed, with a mean error in a change of 0.70 eV, against a bar of 0.35 and 1.42 for predicting no change", "least_change_taken_as_resolved": "0.95 eV"}}}, "known_limit": "Our DFT code often warns that a k-mesh, which is shifted off Γ, lacks the crystal's symmetry. For 107 bulk crystals with that warning, the HSE06 gaps were within 0.1 eV of VASP's. Its effect on the slabs is untested.", "warnings": ["Nothing tests how far the two crystals would react in time, or whether this interface could be grown. Other faces, endings or oxygen contents can give very different values."], "substrate": {"formula": "SrMg2N2", "space_group": "P-3m1", "lattice_lengths_A": [3.603, 3.603, 6.334], "face": "(0001)", "cells_in_the_ending": 1, "outer_planes_before_relaxing": "Mg, N at 0.6 Å, Sr at 2.3 Å", "on_the_relaxed_bare_face": "each element's outermost atom lies at a depth of 0.0 Å for Mg, 0.6 Å for N and 2.3 Å for Sr", "hse06_gap_eV": 2.95, "r2scan_rvv10_gap_without_spin_orbit_coupling_eV": 2.42, "spin_orbit_coupling_included": true, "bare_ionisation_energy_eV": 3.93, "bare_electron_affinity_eV": 0.99}, "film": {"formula": "ZrO2", "space_group": "Fm-3m", "lattice_lengths_A": [5.081, 5.081, 5.081], "face": "(111)", "cells_in_the_ending": 1, "outer_planes_before_relaxing": "O, Zr at 0.7 Å, O at 1.5 Å, O at 2.9 Å", "on_the_relaxed_bare_face": "each element's outermost atom lies at a depth of 0.0 Å for O and 0.8 Å for Zr", "note": "The lattice lengths are the unstrained crystal's, and the bare levels the strained film's.", "hse06_gap_eV": 5.0, "r2scan_rvv10_gap_without_spin_orbit_coupling_eV": 3.89, "spin_orbit_coupling_included": true, "bare_ionisation_energy_eV": 7.87, "bare_electron_affinity_eV": 2.88}, "fit": "1 cell of ZrO₂(111) on 1 of SrMg₂N₂(0001), with [1-10] along [11-20], in 11.2 Å² and 36 atoms; the film is strained by +0.3% and +0.3% in the plane and −0.1% along its normal", "values": {"valence_offset_eV": -2.89, "conduction_offset_eV": -0.84, "work_of_separation_J_per_m2": 1.79, "shortest_distance_across_A": 1.96, "interface_dipole_eV": 1.05, "alignment": "staggered (type II), with the lower conduction edge in ZrO₂ and the higher valence edge in SrMg₂N₂"}, "standard_errors": {}, "definitions": {"valence_offset_eV": "The film's valence edge less the substrate's.", "conduction_offset_eV": "The film's conduction edge less the substrate's.", "work_of_separation_J_per_m2": "The energy to part the interface into two relaxed slabs, with the film still strained.", "shortest_distance_across_A": "The shortest distance between an atom of the substrate and one of the film.", "interface_dipole_eV": "How far joining raises the film's levels against the substrate's, from where a common vacuum level puts them."}, "search": ["the learned potential PET-MAD, with D3's dispersion, relaxed 32 placings, and has a work of separation of 2.11 J/m² for this one", "SrMg₂N₂ ends, before relaxing and in one cell of its face, in Mg, N at 0.6 Å, Sr at 2.3 Å", "ZrO₂ ends, before relaxing and in one cell of its face, in O, Zr at 0.7 Å, O at 1.5 Å, O at 2.9 Å"], "other_endings": [], "bonding": "shortest distance across 1.96 Å (O–Mg, the film's atom first); contacts within 1.17 times their covalent radii and 0.7 Å of both atoms' shortest: O–Mg 8.9 per nm² at 1.96 Å", "structure": {"cell_A": [[3.603, 0.0, 0.0], [-1.801, 3.12, 0.0], [0.0, 0.0, 51.84]], "symbols": "Mg N Sr N Mg Mg N Sr N Mg Mg N Sr N Mg O Zr O O Zr O O Zr O O Zr O O Zr O O Zr O O Zr O", "substrate_atoms": 15, "positions_from_the_learned_potential_A": [[1.8, 1.04, 6.72], [-0.0, 2.08, 7.3], [0.01, 0.01, 9.07], [1.8, 1.04, 10.86], [-0.0, 2.08, 11.41], [1.8, 1.04, 13.06], [-0.0, 2.08, 13.63], [0.0, 0.0, 15.4], [1.8, 1.04, 17.18], [-0.0, 2.08, 17.74], [1.8, 1.04, 19.42], [-0.0, 2.08, 19.93], [-1.8, 3.12, 21.77], [1.8, 1.04, 23.46], [0.0, 2.08, 24.1], [-0.0, 0.01, 45.12], [1.79, 1.04, 44.33], [-0.0, 2.08, 43.6], [1.8, 1.04, 42.19], [-0.01, 2.08, 41.45], [3.6, 0.0, 40.73], [-0.0, 2.09, 39.26], [3.6, 0.01, 38.53], [1.8, 1.05, 37.79], [3.6, 0.01, 36.33], [1.8, 1.05, 35.6], [-0.0, 2.09, 34.87], [1.8, 1.05, 33.4], [-0.0, 2.09, 32.67], [3.6, 0.01, 31.94], [-0.0, 2.09, 30.44], [3.6, 0.01, 29.77], [1.8, 1.04, 28.99], [3.6, 0.0, 27.57], [1.8, 1.04, 26.88], [-0.0, 2.08, 26.1]], "relaxed_positions_A": [[1.8, 1.04, 6.72], [-0.0, 2.08, 7.3], [0.01, 0.01, 9.07], [1.8, 1.04, 10.86], [0.0, 2.08, 11.41], [1.8, 1.04, 13.06], [0.0, 2.08, 13.63], [0.0, 0.0, 15.4], [1.8, 1.04, 17.18], [0.0, 2.08, 17.74], [1.8, 1.04, 19.41], [-0.0, 2.08, 19.97], [-1.8, 3.12, 21.75], [1.8, 1.04, 23.53], [-0.0, 2.08, 24.07], [0.0, 0.0, 45.01], [1.8, 1.03, 44.22], [0.0, 2.08, 43.48], [1.8, 1.04, 42.08], [-0.01, 2.08, 41.33], [3.6, 0.0, 40.61], [-0.0, 2.08, 39.14], [3.6, 0.0, 38.41], [1.8, 1.04, 37.68], [3.6, 0.0, 36.21], [1.8, 1.04, 35.48], [-0.0, 2.08, 34.75], [1.8, 1.04, 33.28], [-0.0, 2.08, 32.55], [3.6, 0.0, 31.82], [-0.0, 2.08, 30.35], [3.6, 0.0, 29.62], [1.8, 1.04, 28.88], [3.6, 0.0, 27.46], [1.8, 1.04, 26.72], [-0.0, 2.08, 26.03]], "largest_force_eV_per_A": 0.034}, "run_times": ["structure search with the learned potential PET-MAD and D3 (36 atoms): 113 s on 16 vCPUs (AMD EPYC).", "r²SCAN+rVV10 potentials and edges of a bulk crystal in our DFT code, 2 runs (3 to 5 atoms): 3 to 6 s each on 16 vCPUs (AMD EPYC).", "HSE06 band edges of a bulk crystal in our DFT code, 2 runs (3 to 5 atoms): 7 to 9 s each on 16 vCPUs (Intel Xeon).", "r²SCAN+rVV10 relaxation of a slab in our DFT code, 3 runs (15 to 36 atoms): 32 to 341 s each on 16 vCPUs (AMD EPYC, Intel Xeon).", "r²SCAN+rVV10 single point of a slab in our DFT code, 3 runs (15 to 36 atoms): 10 to 58 s each on 16 vCPUs (AMD EPYC)."]}